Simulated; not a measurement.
{"series": "Adsorption of PH3 on hydroxylated Al₂O₃, beyond DFT", "what_changes": "its form and face", "about": "These values are gathered from the members' own records, and the series may have further members that aren't given here. A pair of members is compared in the methods that have both. The methods disagree on it if two put it in opposite orders, each by more than any stated margin, and it's otherwise too close to tell if one is within that margin. Signs are counted likewise. A percentage is null where the mean size is within the margin. Agreement between methods doesn't show that they're right.", "quantities": [{"quantity": "adsorption energy, in eV", "methods_and_checks": ["Plane-wave PAW DFT, with one adsorbate in a periodic slab's cell. A learned potential proposed the poses, r²SCAN+rVV10 relaxed the best, and the other functionals took its lowest structure, which they relaxed again on metals and left as it was elsewhere, so another form may be lower in them. Each value is for the lowest structure found in which the adsorbate stays whole, counted from the clean slab and the free adsorbate, and is negative for binding. A member that reacted in every start, or in effect in its lowest structure, is missing. Reactions weren't searched for and no barrier was calculated, so a member with no remark on a lower product may be only metastable too. Members can also differ in their cell, as each one's coverage shows, and unlike surfaces in their slab's thickness and in how fully they're ended. The methods beyond DFT are single points on r²SCAN+rVV10's structures. The RPA takes the whole slab and PBEsol's orbitals, and rSE adds renormalised single excitations. A CCSD(T)-corrected value is RPA+rSE's on the slab, or failing that r²SCAN+rVV10's, plus CCSD(T)'s difference from it on a capped cluster."], "members": [{"member": "hydroxylated α-Al₂O₃(0001), with 15.3 bridging OH per nm²", "note": "0.7 per nm²; no bond to the surface; in r²SCAN+rVV10 its class is unchecked against measurements; in RPA+rSE its class is unchecked against measurements", "RPA+rSE": -0.29, "RPA": -0.19, "r²SCAN+rVV10": -0.32, "rev-vdW-DF2": -0.3, "RPBE-D3": -0.33, "HSE06-D3": -0.38, "ωB97M-V": -0.33}, {"member": "amorphous Al₂O₃ with 7.2 OH per nm²", "note": "0.9 per nm²; P bonded to the surface's Al at 2.64 Å; counted from a metastable form of the clean slab; in r²SCAN+rVV10 its class is unchecked against measurements; in RPA+rSE its class is unchecked against measurements", "RPA+rSE": -0.49, "RPA": -0.35, "r²SCAN+rVV10": -0.5, "rev-vdW-DF2": -0.46, "RPBE-D3": -0.47, "HSE06-D3": -0.57, "ωB97M-V": -0.49}], "agreement": {"margin": 0.05, "all methods": {"on_each_member's_sign": {"agree": 2, "disagree": 0}, "on_each_pair's_order": {"agree": 1, "disagree": 0}}, "RPA against RPA+rSE": {"on_each_member's_sign": {"agree": 2, "disagree": 0}, "on_each_pair's_order": {"agree": 1, "disagree": 0}, "mean_difference": 0.12, "mean_absolute_difference_as_percent_of_the_mean_size": 30.8, "mean_absolute_difference_in_changes_between_members_as_percent_of_their_mean_size": 20.0}, "r²SCAN+rVV10 against RPA+rSE": {"on_each_member's_sign": {"agree": 2, "disagree": 0}, "on_each_pair's_order": {"agree": 1, "disagree": 0}, "mean_difference": -0.02, "mean_absolute_difference_as_percent_of_the_mean_size": 5.1, "mean_absolute_difference_in_changes_between_members_as_percent_of_their_mean_size": 10.0}, "rev-vdW-DF2 against RPA+rSE": {"on_each_member's_sign": {"agree": 2, "disagree": 0}, "on_each_pair's_order": {"agree": 1, "disagree": 0}, "mean_difference": 0.01, "mean_absolute_difference_as_percent_of_the_mean_size": 5.1, "mean_absolute_difference_in_changes_between_members_as_percent_of_their_mean_size": 20.0}, "RPBE-D3 against RPA+rSE": {"on_each_member's_sign": {"agree": 2, "disagree": 0}, "on_each_pair's_order": {"agree": 1, "disagree": 0}, "mean_difference": -0.01, "mean_absolute_difference_as_percent_of_the_mean_size": 7.7, "mean_absolute_difference_in_changes_between_members_as_percent_of_their_mean_size": 30.0}, "HSE06-D3 against RPA+rSE": {"on_each_member's_sign": {"agree": 2, "disagree": 0}, "on_each_pair's_order": {"agree": 1, "disagree": 0}, "mean_difference": -0.085, "mean_absolute_difference_as_percent_of_the_mean_size": 21.8, "mean_absolute_difference_in_changes_between_members_as_percent_of_their_mean_size": 5.0}, "ωB97M-V against RPA+rSE": {"on_each_member's_sign": {"agree": 2, "disagree": 0}, "on_each_pair's_order": {"agree": 1, "disagree": 0}, "mean_difference": -0.02, "mean_absolute_difference_as_percent_of_the_mean_size": 5.1, "mean_absolute_difference_in_changes_between_members_as_percent_of_their_mean_size": 20.0}}}]}